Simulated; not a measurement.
{"title": "A molecule breaks one of a surface atom's bonds (the etchant: HF; the proton's relay: none; the surface: diamond(111), with one F on each top C atom; the site: 1; the bond: to *C (a back bond); the atom's end groups: F₂; the atom's bonds to the solid: 2; the earlier steps: 1 × F₂)", "sort": "a molecule breaks one of a surface atom's bonds", "series": [{"series": "A molecule breaks one of a surface atom's bonds (the proton's relay: none; the surface: diamond(111), with one F on each top C atom; the site: 1; the bond: to *C (a back bond); the atom's end groups: F₂; the atom's bonds to the solid: 2; the earlier steps: 1 × F₂)", "what_changes": "the etchant", "here": "HF"}, {"series": "A molecule breaks one of a surface atom's bonds (the etchant: HF; the proton's relay: none; the atom's end groups: F₂; the atom's bonds to the solid: 2; the earlier steps: 1 × F₂; the kind of bond: one to the solid)", "what_changes": "the surface and its site, and where an atom has unlike bonds the one that breaks", "here": "diamond(111), with one F on each top C atom; site 1; (*C)₂CF₂; bond to *C (a back bond)"}, {"series": "A molecule breaks one of a surface atom's bonds (the etchant: HF; the proton's relay: none; the surface: diamond(111), with one F on each top C atom; the site: 1; the atom's end groups at first: F; the kind of bond: one to the solid; the earlier steps' gas: F₂)", "what_changes": "the number of earlier steps on that atom", "here": "1, (*C)₂CF₂, bond to *C (a back bond)"}], "method": "The structures were to be converged with r²SCAN+rVV10 on a slab, in VASP 6.6.1, after any search for them with a learned potential.", "no_result": "The potential found no product of an earlier step that holds together. ", "run_times": ["r²SCAN+rVV10 relaxation in VASP, with the learned potential PET-MAD choosing the steps (128 atoms): 2,823 s on 32 vCPUs (AMD EPYC).", "r²SCAN+rVV10 single point in VASP, after a rough start in RPBE (128 atoms): 578 s on 32 vCPUs (AMD EPYC).", "search for the lowest product with the learned potential PET-MAD and D3(BJ) (130 atoms): 347 s on 16 vCPUs (AMD EPYC)."]}